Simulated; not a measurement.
{"series": "Au clusters on a free monolayer of MoS₂, with one top S in 16 missing", "what_changes": "the number of atoms", "about": "These values are gathered from the members' own records, and the series may have further members that aren't given here. A pair of members is compared in the methods that have both. The methods disagree on it if two put it in opposite orders, each by more than any stated margin, and it's otherwise too close to tell if one is within that margin. Signs are counted likewise. A percentage is null where the mean size is within the margin. Agreement between methods doesn't show that they're right.", "quantities": [{"quantity": "binding of the last atom, against a lone adatom, in eV", "methods_and_checks": ["Slab DFT in our DFT code, on the lowest flat and heaped clusters that a search with learned potentials and DFT found. Each semilocal method relaxed those, and any hybrid's or VASP's values are single points. A positive binding is a gain. One that breaks or much stretches a bond of the slab counts as reacted, and is used only where no other was found, or where most clusters react. A cluster is heaped if an atom sits on top of others, or stands over 1.2 Å above one and clearly further from the slab, so an upright one counts. Any other is called flat, and can be tilted, puckered or even three-dimensional. Either may be a saddle. This method missed our own marks against measurements. In r²SCAN+rVV10, dimers' binding on metals had a median error of 47% (0.09 eV; always guessing the measured median gives 34%), too strong in 6 of 14, with the right sign in 10 of 11 changes over 0.1 eV. Lone atoms' binding, nearly all on metals, had a median error of 26% (0.53 eV; always guessing the measured median gives 15%), too strong in 21 of 26, with the right sign in 48 of 62 changes over 0.1 eV. Whether the flat cluster of six is the lower gave the observed wetting in 50 of 59 pairs, and wrongly said 'wets' in 9 and 'does not wet' in 0, while guessing that metals alone are wetted gets 50. No nitride, silica or passivated face was among these. The search can miss a form's lowest cluster, and the slab, its mesh or a sheet's cell can be too small. A search of twice the effort from another seed, on 25 random pairs whose surface mostly stays intact, ended over 0.1 eV lower for 8 of 129 structures and as much higher for 1 (by at most 1.2 eV, or 11% of that one's binding against free atoms). It found 6 forms that the first hadn't, and missed 3. With a denser mesh (and a metal one layer thicker) or a wider sheet, the binding per atom of 12 clusters of four against free atoms moved by at most 0.09 eV (2%). Heaped less flat moved by at most 0.11 eV (10% of its mean size), but for one case whose new search missed the lowest heap, by 2.0 eV."], "members": [{"member": "2 atoms", "note": "The lone adatom sits in the cell's one vacancy, so a binding against lone adatoms or smaller clusters sets one cluster on one vacancy against parts that each have their own. It's far weaker than the binding of an atom that arrives over the perfect sheet, and a negative value doesn't mean that the atoms repel. Its own record lists doubts.", "r²SCAN+rVV10": -0.84, "PBEsol": -0.75, "rev-vdW-DF2": -0.5, "HSE06+D3(BJ)": -1.33}, {"member": "3 atoms", "note": "The lone adatom sits in the cell's one vacancy, so a binding against lone adatoms or smaller clusters sets one cluster on one vacancy against parts that each have their own. It's far weaker than the binding of an atom that arrives over the perfect sheet, and a negative value doesn't mean that the atoms repel. Its flat form's atoms differ in height by 1.8 Å, so that form isn't a level layer. Its own record lists doubts.", "r²SCAN+rVV10": -0.54, "PBEsol": -0.59, "rev-vdW-DF2": -0.63}, {"member": "4 atoms", "note": "The lone adatom sits in the cell's one vacancy, so a binding against lone adatoms or smaller clusters sets one cluster on one vacancy against parts that each have their own. It's far weaker than the binding of an atom that arrives over the perfect sheet, and a negative value doesn't mean that the atoms repel. Its own record lists doubts.", "r²SCAN+rVV10": -0.8, "PBEsol": -0.59, "rev-vdW-DF2": -0.57}, {"member": "5 atoms", "note": "The lone adatom sits in the cell's one vacancy, so a binding against lone adatoms or smaller clusters sets one cluster on one vacancy against parts that each have their own. It's far weaker than the binding of an atom that arrives over the perfect sheet, and a negative value doesn't mean that the atoms repel. Its own record lists doubts.", "r²SCAN+rVV10": -0.07, "PBEsol": -0.18, "rev-vdW-DF2": -0.14}, {"member": "6 atoms", "note": "The lone adatom sits in the cell's one vacancy, so a binding against lone adatoms or smaller clusters sets one cluster on one vacancy against parts that each have their own. It's far weaker than the binding of an atom that arrives over the perfect sheet, and a negative value doesn't mean that the atoms repel. Its flat form's atoms differ in height by 1.1 Å, so that form isn't a level layer. Its own record lists doubts.", "r²SCAN+rVV10": -0.93, "PBEsol": -0.75, "rev-vdW-DF2": -0.75}], "agreement": {"margin": 0.05, "all methods": {"on_each_member's_sign": {"agree": 5, "disagree": 0}, "on_each_pair's_order": {"agree": 6, "disagree": 3, "too_close_to_tell": 1}}, "PBEsol against r²SCAN+rVV10": {"on_each_member's_sign": {"agree": 5, "disagree": 0}, "on_each_pair's_order": {"agree": 7, "disagree": 0, "too_close_to_tell": 3}, "mean_difference": 0.064, "mean_absolute_difference_as_percent_of_the_mean_size": 20.1, "mean_absolute_difference_in_changes_between_members_as_percent_of_their_mean_size": 43.1}, "rev-vdW-DF2 against r²SCAN+rVV10": {"on_each_member's_sign": {"agree": 5, "disagree": 0}, "on_each_pair's_order": {"agree": 7, "disagree": 2, "too_close_to_tell": 1}, "mean_difference": 0.118, "mean_absolute_difference_as_percent_of_the_mean_size": 28.6, "mean_absolute_difference_in_changes_between_members_as_percent_of_their_mean_size": 57.4}}}, {"quantity": "energy per atom over the bulk metal, in eV", "methods_and_checks": ["Slab DFT in our DFT code, on the lowest flat and heaped clusters that a search with learned potentials and DFT found. Each semilocal method relaxed those, and any hybrid's or VASP's values are single points. A positive binding is a gain. One that breaks or much stretches a bond of the slab counts as reacted, and is used only where no other was found, or where most clusters react. A cluster is heaped if an atom sits on top of others, or stands over 1.2 Å above one and clearly further from the slab, so an upright one counts. Any other is called flat, and can be tilted, puckered or even three-dimensional. Either may be a saddle. This method missed our own marks against measurements. In r²SCAN+rVV10, dimers' binding on metals had a median error of 47% (0.09 eV; always guessing the measured median gives 34%), too strong in 6 of 14, with the right sign in 10 of 11 changes over 0.1 eV. Lone atoms' binding, nearly all on metals, had a median error of 26% (0.53 eV; always guessing the measured median gives 15%), too strong in 21 of 26, with the right sign in 48 of 62 changes over 0.1 eV. Whether the flat cluster of six is the lower gave the observed wetting in 50 of 59 pairs, and wrongly said 'wets' in 9 and 'does not wet' in 0, while guessing that metals alone are wetted gets 50. No nitride, silica or passivated face was among these. The search can miss a form's lowest cluster, and the slab, its mesh or a sheet's cell can be too small. A search of twice the effort from another seed, on 25 random pairs whose surface mostly stays intact, ended over 0.1 eV lower for 8 of 129 structures and as much higher for 1 (by at most 1.2 eV, or 11% of that one's binding against free atoms). It found 6 forms that the first hadn't, and missed 3. With a denser mesh (and a metal one layer thicker) or a wider sheet, the binding per atom of 12 clusters of four against free atoms moved by at most 0.09 eV (2%). Heaped less flat moved by at most 0.11 eV (10% of its mean size), but for one case whose new search missed the lowest heap, by 2.0 eV."], "members": [{"member": "2 atoms", "note": "Its own record lists doubts.", "r²SCAN+rVV10": 0.98, "PBEsol": 0.89, "rev-vdW-DF2": 0.73}, {"member": "3 atoms", "note": "Its flat form's atoms differ in height by 1.8 Å, so that form isn't a level layer. Its own record lists doubts.", "r²SCAN+rVV10": 1.03, "PBEsol": 0.96, "rev-vdW-DF2": 0.86}, {"member": "4 atoms", "note": "Its own record lists doubts.", "r²SCAN+rVV10": 1.11, "PBEsol": 0.99, "rev-vdW-DF2": 0.91}, {"member": "5 atoms", "note": "Its own record lists doubts.", "r²SCAN+rVV10": 1.02, "PBEsol": 0.93, "rev-vdW-DF2": 0.85}, {"member": "6 atoms", "note": "Its flat form's atoms differ in height by 1.1 Å, so that form isn't a level layer. Its own record lists doubts.", "r²SCAN+rVV10": 1.1, "PBEsol": 0.99, "rev-vdW-DF2": 0.92}], "agreement": {"margin": 0.04, "all methods": {"on_each_member's_sign": {"agree": 5, "disagree": 0}, "on_each_pair's_order": {"agree": 5, "disagree": 0, "too_close_to_tell": 5}}, "PBEsol against r²SCAN+rVV10": {"on_each_member's_sign": {"agree": 5, "disagree": 0}, "on_each_pair's_order": {"agree": 5, "disagree": 0, "too_close_to_tell": 5}, "mean_difference": -0.096, "mean_absolute_difference_as_percent_of_the_mean_size": 9.2, "mean_absolute_difference_in_changes_between_members_as_percent_of_their_mean_size": 35.3}, "rev-vdW-DF2 against r²SCAN+rVV10": {"on_each_member's_sign": {"agree": 5, "disagree": 0}, "on_each_pair's_order": {"agree": 7, "disagree": 0, "too_close_to_tell": 3}, "mean_difference": -0.194, "mean_absolute_difference_as_percent_of_the_mean_size": 18.5, "mean_absolute_difference_in_changes_between_members_as_percent_of_their_mean_size": 55.9}}}]}